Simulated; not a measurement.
{"series": "Selective deposition: WF₆ [tungsten hexafluoride] on a layer of each inhibitor on amorphous Al₂O₃ with 7.2 OH per nm²", "what_changes": "the inhibitor", "about": "These values are gathered from the members' own records, and the series may have further members that aren't given here. A pair of members is compared in the methods that have both. The methods disagree on it if two put it in opposite orders, each by more than any stated margin, and it's otherwise too close to tell if one is within that margin. Signs are counted likewise. A percentage is null where the mean size is within the margin. Agreement between methods doesn't show that they're right.", "quantities": [{"quantity": "the whole precursor's adsorption energy on the full layer, in eV", "methods_and_checks": ["Plane-wave PAW DFT on slabs in the DFT code. Learned potentials proposed the structures, r²SCAN+rVV10 converged them, and any other method is a single point on those. Energies have no zero-point terms. Each member has the fastest of its searched reactions, by transition-state theory at 250 °C and 10 Pa, so the sort can change along the series. A product can fall back until its by-product leaves, or until a further step uses it up, which is assumed to take a second. An H atom that splits off an arriving molecule on a metal is assumed not to return. The layer is one packing in a small periodic cell, on an ideal slab, and a missing molecule repeats in every cell. A real layer has a range of gaps, and boundaries and dirt, and can spread aside to make room. A co-reactant can also change it, as by hydrolysing a silane's remaining ligands. So these numbers don't say whether a real film grows. No barrier in a layer has been checked against a measurement. Forty cases on layers were searched again, from another seed and with twice the effort. In r²SCAN+rVV10, 76 bound states moved by 0.06 eV on average (5% of the binding), and three were lower by 0.2 to 0.9 eV. 126 reactions' tops moved by 0.15 eV (13% of their mean distance from the gas's level): 12 were lower by 0.2 to 1.3 eV, and 14 higher by 0.2 to 1.0. So the fastest rate at 250 °C moved over a hundredfold on 17 of 75 faces. Both searches share their potentials and their rules for sites, and can miss the same path. These are calculated steps on ideal slabs, and no forecast of whether or where a film grows, even where the methods agree. A rule that we built on such steps called 22 of 50 published cases of selective deposition rightly (44%), where always saying “no selectivity” gets 25."], "members": [{"member": "AcOH [acetic acid]", "r²SCAN+rVV10": -0.56, "rev-vdW-DF2": -0.28, "optB88-vdW": -0.45, "HSE06-D3(BJ)": -0.46, "ωB97M-V": -0.5}, {"member": "SiMe₂(NMe₂)₂ [bis(dimethylamino)dimethylsilane]", "r²SCAN+rVV10": -0.39, "rev-vdW-DF2": -0.3, "optB88-vdW": -0.49, "HSE06-D3(BJ)": -0.4}, {"member": "SiMe₃(NMe₂) [(dimethylamino)trimethylsilane]", "r²SCAN+rVV10": -0.46, "rev-vdW-DF2": -0.21, "optB88-vdW": -0.52, "HSE06-D3(BJ)": -0.46}, {"member": "aniline", "r²SCAN+rVV10": -0.31, "rev-vdW-DF2": -0.26, "optB88-vdW": -0.42, "HSE06-D3(BJ)": -0.29}], "agreement": {"margin": 0.1, "all methods": {"on_each_member's_sign": {"agree": 4, "disagree": 0}, "on_each_pair's_order": {"agree": 0, "disagree": 0, "too_close_to_tell": 6}}, "rev-vdW-DF2 against r²SCAN+rVV10": {"on_each_member's_sign": {"agree": 4, "disagree": 0}, "on_each_pair's_order": {"agree": 0, "disagree": 0, "too_close_to_tell": 6}, "mean_difference": 0.168, "mean_absolute_difference_as_percent_of_the_mean_size": 39.0, "mean_absolute_difference_in_changes_between_members_as_percent_of_their_mean_size": 103.7}, "optB88-vdW against r²SCAN+rVV10": {"on_each_member's_sign": {"agree": 4, "disagree": 0}, "on_each_pair's_order": {"agree": 0, "disagree": 0, "too_close_to_tell": 6}, "mean_difference": -0.04, "mean_absolute_difference_as_percent_of_the_mean_size": 22.1, "mean_absolute_difference_in_changes_between_members_as_percent_of_their_mean_size": 85.4}, "HSE06-D3(BJ) against r²SCAN+rVV10": {"on_each_member's_sign": {"agree": 4, "disagree": 0}, "on_each_pair's_order": {"agree": 2, "disagree": 0, "too_close_to_tell": 4}, "mean_difference": 0.0275, "mean_absolute_difference_as_percent_of_the_mean_size": 7.6, "mean_absolute_difference_in_changes_between_members_as_percent_of_their_mean_size": 42.7}}}, {"quantity": "the energy of the fastest reaction's top on the full layer, from the reactants, in eV", "methods_and_checks": ["Plane-wave PAW DFT on slabs in the DFT code. Learned potentials proposed the structures, r²SCAN+rVV10 converged them, and any other method is a single point on those. Energies have no zero-point terms. Each member has the fastest of its searched reactions, by transition-state theory at 250 °C and 10 Pa, so the sort can change along the series. A product can fall back until its by-product leaves, or until a further step uses it up, which is assumed to take a second. An H atom that splits off an arriving molecule on a metal is assumed not to return. The layer is one packing in a small periodic cell, on an ideal slab, and a missing molecule repeats in every cell. A real layer has a range of gaps, and boundaries and dirt, and can spread aside to make room. A co-reactant can also change it, as by hydrolysing a silane's remaining ligands. So these numbers don't say whether a real film grows. No barrier in a layer has been checked against a measurement. Forty cases on layers were searched again, from another seed and with twice the effort. In r²SCAN+rVV10, 76 bound states moved by 0.06 eV on average (5% of the binding), and three were lower by 0.2 to 0.9 eV. 126 reactions' tops moved by 0.15 eV (13% of their mean distance from the gas's level): 12 were lower by 0.2 to 1.3 eV, and 14 higher by 0.2 to 1.0. So the fastest rate at 250 °C moved over a hundredfold on 17 of 75 faces. Both searches share their potentials and their rules for sites, and can miss the same path. These are calculated steps on ideal slabs, and no forecast of whether or where a film grows, even where the methods agree. A rule that we built on such steps called 22 of 50 published cases of selective deposition rightly (44%), where always saying “no selectivity” gets 25."], "members": [{"member": "AcOH [acetic acid]", "note": "[C₂H₃O₂]* + WF₆ → F* + [C₂H₃O₂]WF₅*, where the inhibitor's group is in square brackets. Somewhere on its path other bonds changed too, or an inhibitor was pushed up.", "r²SCAN+rVV10": 0.79, "rev-vdW-DF2": 1.18, "optB88-vdW": 0.87, "HSE06-D3(BJ)": 1.12, "ωB97M-V": 0.88}, {"member": "SiMe₂(NMe₂)₂ [bis(dimethylamino)dimethylsilane]", "note": "WF₆ → WF₅* + F*. Its top is a constrained structure, and no saddle. Its product has a WOF₅ with no bond to the face or the layer. Whether that would stay wasn't calculated. Somewhere on its path other bonds changed too, or an inhibitor was pushed up.", "r²SCAN+rVV10": -0.23, "rev-vdW-DF2": -0.04, "optB88-vdW": -0.26, "HSE06-D3(BJ)": -0.2}, {"member": "SiMe₃(NMe₂) [(dimethylamino)trimethylsilane]", "note": "O–[C₃H₉Si]* + WF₆ → O–WF₅* + [C₃H₉Si]F, where the inhibitor's group is in square brackets.", "r²SCAN+rVV10": 0.44, "rev-vdW-DF2": 0.84, "optB88-vdW": 0.59, "HSE06-D3(BJ)": 0.67}, {"member": "aniline", "note": "[C₆H₆N]* + WF₆ → F* + [C₆H₆N]WF₅, where the inhibitor's group is in square brackets. Its top is a constrained structure, and no saddle.", "r²SCAN+rVV10": 1.13, "rev-vdW-DF2": 1.62, "optB88-vdW": 1.26, "HSE06-D3(BJ)": 1.42}], "agreement": {"margin": 0.1, "all methods": {"on_each_member's_sign": {"agree": 3, "disagree": 0, "too_close_to_tell": 1}, "on_each_pair's_order": {"agree": 6, "disagree": 0}}, "rev-vdW-DF2 against r²SCAN+rVV10": {"on_each_member's_sign": {"agree": 3, "disagree": 0, "too_close_to_tell": 1}, "on_each_pair's_order": {"agree": 6, "disagree": 0}, "mean_difference": 0.368, "mean_absolute_difference_as_percent_of_the_mean_size": 56.8, "mean_absolute_difference_in_changes_between_members_as_percent_of_their_mean_size": 20.5}, "optB88-vdW against r²SCAN+rVV10": {"on_each_member's_sign": {"agree": 4, "disagree": 0}, "on_each_pair's_order": {"agree": 6, "disagree": 0}, "mean_difference": 0.0825, "mean_absolute_difference_as_percent_of_the_mean_size": 15.1, "mean_absolute_difference_in_changes_between_members_as_percent_of_their_mean_size": 13.3}, "HSE06-D3(BJ) against r²SCAN+rVV10": {"on_each_member's_sign": {"agree": 4, "disagree": 0}, "on_each_pair's_order": {"agree": 6, "disagree": 0}, "mean_difference": 0.22, "mean_absolute_difference_as_percent_of_the_mean_size": 34.0, "mean_absolute_difference_in_changes_between_members_as_percent_of_their_mean_size": 21.7}}}, {"quantity": "the whole precursor's adsorption energy on the layer with one molecule missing, in eV", "methods_and_checks": ["Plane-wave PAW DFT on slabs in the DFT code. Learned potentials proposed the structures, r²SCAN+rVV10 converged them, and any other method is a single point on those. Energies have no zero-point terms. Each member has the fastest of its searched reactions, by transition-state theory at 250 °C and 10 Pa, so the sort can change along the series. A product can fall back until its by-product leaves, or until a further step uses it up, which is assumed to take a second. An H atom that splits off an arriving molecule on a metal is assumed not to return. The layer is one packing in a small periodic cell, on an ideal slab, and a missing molecule repeats in every cell. A real layer has a range of gaps, and boundaries and dirt, and can spread aside to make room. A co-reactant can also change it, as by hydrolysing a silane's remaining ligands. So these numbers don't say whether a real film grows. No barrier in a layer has been checked against a measurement. Forty cases on layers were searched again, from another seed and with twice the effort. In r²SCAN+rVV10, 76 bound states moved by 0.06 eV on average (5% of the binding), and three were lower by 0.2 to 0.9 eV. 126 reactions' tops moved by 0.15 eV (13% of their mean distance from the gas's level): 12 were lower by 0.2 to 1.3 eV, and 14 higher by 0.2 to 1.0. So the fastest rate at 250 °C moved over a hundredfold on 17 of 75 faces. Both searches share their potentials and their rules for sites, and can miss the same path. These are calculated steps on ideal slabs, and no forecast of whether or where a film grows, even where the methods agree. A rule that we built on such steps called 22 of 50 published cases of selective deposition rightly (44%), where always saying “no selectivity” gets 25."], "members": [{"member": "AcOH [acetic acid]", "r²SCAN+rVV10": -0.55, "rev-vdW-DF2": -0.38, "optB88-vdW": -0.66, "HSE06-D3(BJ)": -0.58, "ωB97M-V": -0.56}, {"member": "SiMe₂(NMe₂)₂ [bis(dimethylamino)dimethylsilane]", "r²SCAN+rVV10": -1.09, "rev-vdW-DF2": -0.77, "optB88-vdW": -0.92, "HSE06-D3(BJ)": -1.05}, {"member": "aniline", "r²SCAN+rVV10": -0.91, "rev-vdW-DF2": -0.52, "optB88-vdW": -0.82, "HSE06-D3(BJ)": -0.74}], "agreement": {"margin": 0.1, "all methods": {"on_each_member's_sign": {"agree": 3, "disagree": 0}, "on_each_pair's_order": {"agree": 2, "disagree": 0, "too_close_to_tell": 1}}, "rev-vdW-DF2 against r²SCAN+rVV10": {"on_each_member's_sign": {"agree": 3, "disagree": 0}, "on_each_pair's_order": {"agree": 3, "disagree": 0}, "mean_difference": 0.293, "mean_absolute_difference_as_percent_of_the_mean_size": 34.5, "mean_absolute_difference_in_changes_between_members_as_percent_of_their_mean_size": 40.7}, "optB88-vdW against r²SCAN+rVV10": {"on_each_member's_sign": {"agree": 3, "disagree": 0}, "on_each_pair's_order": {"agree": 2, "disagree": 0, "too_close_to_tell": 1}, "mean_difference": 0.05, "mean_absolute_difference_as_percent_of_the_mean_size": 14.5, "mean_absolute_difference_in_changes_between_members_as_percent_of_their_mean_size": 51.9}, "HSE06-D3(BJ) against r²SCAN+rVV10": {"on_each_member's_sign": {"agree": 3, "disagree": 0}, "on_each_pair's_order": {"agree": 3, "disagree": 0}, "mean_difference": 0.06, "mean_absolute_difference_as_percent_of_the_mean_size": 9.4, "mean_absolute_difference_in_changes_between_members_as_percent_of_their_mean_size": 37.0}}}, {"quantity": "the energy of the fastest reaction's top on the layer with one molecule missing, from the reactants, in eV", "methods_and_checks": ["Plane-wave PAW DFT on slabs in the DFT code. Learned potentials proposed the structures, r²SCAN+rVV10 converged them, and any other method is a single point on those. Energies have no zero-point terms. Each member has the fastest of its searched reactions, by transition-state theory at 250 °C and 10 Pa, so the sort can change along the series. A product can fall back until its by-product leaves, or until a further step uses it up, which is assumed to take a second. An H atom that splits off an arriving molecule on a metal is assumed not to return. The layer is one packing in a small periodic cell, on an ideal slab, and a missing molecule repeats in every cell. A real layer has a range of gaps, and boundaries and dirt, and can spread aside to make room. A co-reactant can also change it, as by hydrolysing a silane's remaining ligands. So these numbers don't say whether a real film grows. No barrier in a layer has been checked against a measurement. Forty cases on layers were searched again, from another seed and with twice the effort. In r²SCAN+rVV10, 76 bound states moved by 0.06 eV on average (5% of the binding), and three were lower by 0.2 to 0.9 eV. 126 reactions' tops moved by 0.15 eV (13% of their mean distance from the gas's level): 12 were lower by 0.2 to 1.3 eV, and 14 higher by 0.2 to 1.0. So the fastest rate at 250 °C moved over a hundredfold on 17 of 75 faces. Both searches share their potentials and their rules for sites, and can miss the same path. These are calculated steps on ideal slabs, and no forecast of whether or where a film grows, even where the methods agree. A rule that we built on such steps called 22 of 50 published cases of selective deposition rightly (44%), where always saying “no selectivity” gets 25."], "members": [{"member": "AcOH [acetic acid]", "note": "O–H* + WF₆ → O–WF₅* + HF. Somewhere on its path inhibitors have moved across the face, with no barrier calculated for that. Somewhere on its path other bonds changed too, or an inhibitor was pushed up.", "r²SCAN+rVV10": 1.07, "rev-vdW-DF2": 1.33, "optB88-vdW": 1.05, "HSE06-D3(BJ)": 1.28, "ωB97M-V": 1.18}, {"member": "SiMe₂(NMe₂)₂ [bis(dimethylamino)dimethylsilane]", "note": "O–H* + WF₆ → O–WF₅* + HF. Somewhere on its path other bonds changed too, or an inhibitor was pushed up.", "r²SCAN+rVV10": -0.34, "rev-vdW-DF2": -0.12, "optB88-vdW": -0.24, "HSE06-D3(BJ)": -0.3}, {"member": "SiMe₃(NMe₂) [(dimethylamino)trimethylsilane]", "note": "O–H* + WF₆ → O–WF₅* + HF.", "r²SCAN+rVV10": -0.34, "rev-vdW-DF2": -0.12, "optB88-vdW": -0.32, "HSE06-D3(BJ)": -0.28, "ωB97M-V": -0.21}, {"member": "aniline", "note": "[C₆H₆N]* + WF₆ → F* + [C₆H₆N]WF₅, where the inhibitor's group is in square brackets. Its top is a constrained structure, and no saddle. Somewhere on its path other bonds changed too, or an inhibitor was pushed up.", "r²SCAN+rVV10": 0.63, "rev-vdW-DF2": 0.86, "optB88-vdW": 0.57, "HSE06-D3(BJ)": 0.88}], "agreement": {"margin": 0.1, "all methods": {"on_each_member's_sign": {"agree": 4, "disagree": 0}, "on_each_pair's_order": {"agree": 5, "disagree": 0, "too_close_to_tell": 1}}, "rev-vdW-DF2 against r²SCAN+rVV10": {"on_each_member's_sign": {"agree": 4, "disagree": 0}, "on_each_pair's_order": {"agree": 5, "disagree": 0, "too_close_to_tell": 1}, "mean_difference": 0.233, "mean_absolute_difference_as_percent_of_the_mean_size": 39.1, "mean_absolute_difference_in_changes_between_members_as_percent_of_their_mean_size": 2.5}, "optB88-vdW against r²SCAN+rVV10": {"on_each_member's_sign": {"agree": 4, "disagree": 0}, "on_each_pair's_order": {"agree": 5, "disagree": 0, "too_close_to_tell": 1}, "mean_difference": 0.01, "mean_absolute_difference_as_percent_of_the_mean_size": 8.4, "mean_absolute_difference_in_changes_between_members_as_percent_of_their_mean_size": 10.0}, "HSE06-D3(BJ) against r²SCAN+rVV10": {"on_each_member's_sign": {"agree": 4, "disagree": 0}, "on_each_pair's_order": {"agree": 5, "disagree": 0, "too_close_to_tell": 1}, "mean_difference": 0.14, "mean_absolute_difference_as_percent_of_the_mean_size": 23.5, "mean_absolute_difference_in_changes_between_members_as_percent_of_their_mean_size": 15.0}, "ωB97M-V against r²SCAN+rVV10": {"on_each_member's_sign": {"agree": 2, "disagree": 0}, "on_each_pair's_order": {"agree": 1, "disagree": 0}, "mean_difference": 0.12, "mean_absolute_difference_as_percent_of_the_mean_size": 17.0, "mean_absolute_difference_in_changes_between_members_as_percent_of_their_mean_size": 1.4}}}]}